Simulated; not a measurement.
{"series": "Reactions with AlI3 in the gas: exchange of ligands, by its Al–I, at a precursor's N(CH3)2", "what_changes": "the precursor, which may be a fragment of one or the product of its earlier exchanges, and may never have been made", "about": "These values are gathered from the members' own records, and the series may have further members that aren't given here. A pair of members is compared in the methods that have both. The methods disagree on it if two put it in opposite orders, each by more than any stated margin, and it's otherwise too close to tell if one is within that margin. Signs are counted likewise. A percentage is null where the mean size is within the margin. Agreement between methods doesn't show that they're right.", "quantities": [{"quantity": "the reaction's enthalpy at 298 K, in kJ/mol", "methods_and_checks": ["Single points in def2-TZVPD in PySCF, on ωB97X-D3(BJ) structures (or in a few cases ωB97X-V's) that the learned potential OrbMol-v2 proposed, with harmonic thermal terms. Each is one reaction of free molecules in the gas, which was listed by rule, and the pair may react faster in another way. Against measurements on small molecules, ωB97M-V missed three of our five marks. Its reaction enthalpies are off by 7 kJ/mol on average (8%) in 27 cases with no transition metal, which passed, and by 20 (24%) in 14 with one, which missed. Its 16 rates of abstraction are off threefold on average, which passed. Its 12 other rates are off twentyfold, and their changes between like cases by 106%, which missed. The worst are its only two of transition metals: Ti(NMe2)4 with NH3 is ten million times too slow, for no known reason, and Fe(CO)4 with H2, which changes spin, 20,000 times too fast. Its 20 activation energies are off by 7 kJ/mol (42%), which missed. In that order CCSD(T), which lacks that Ti case, is off by 6%, 16%, elevenfold, eightfold and 21%. Four more cases have no calculated rate. Nearly all the rates are of silanes and germanes, and none is of Mo, W, Ru, Rh or Ir, nor of an exchange between centres, a silylation, an addition to an oxo or a transfer of O."], "members": [{"member": "Hf(N(CH3)2)4 + AlI3 → Hf(N(CH3)2)3I + Al(N(CH3)2)I2", "note": "Its own record has doubts.", "ωB97M-V": -70.8, "PW6B95-D3(BJ)": -71.0, "PBE0-D3(BJ)": -67.7, "r²SCAN-D4": -70.1}, {"member": "Mo(N(CH3)2)4 + AlI3 → Mo(N(CH3)2)3I + Al(N(CH3)2)I2", "note": "Its own record has doubts.", "ωB97M-V": -32.2, "PW6B95-D3(BJ)": -33.1, "PBE0-D3(BJ)": -29.2, "r²SCAN-D4": -30.2}, {"member": "SiH3N(CH3)2 + AlI3 → SiH3I + Al(N(CH3)2)I2", "note": "Its own record has doubts.", "ωB97M-V": 12.6, "PW6B95-D3(BJ)": 14.1, "PBE0-D3(BJ)": 13.0, "r²SCAN-D4": 11.4}, {"member": "Ti(N(CH3)2)4 + AlI3 → Ti(N(CH3)2)3I + Al(N(CH3)2)I2", "note": "Its own record has doubts.", "ωB97M-V": -63.2, "PW6B95-D3(BJ)": -65.1, "PBE0-D3(BJ)": -60.2, "r²SCAN-D4": -62.6}], "agreement": {"margin": 4.0, "all methods": {"on_each_member's_sign": {"agree": 4, "disagree": 0}, "on_each_pair's_order": {"agree": 6, "disagree": 0}}, "PW6B95-D3(BJ) against ωB97M-V": {"on_each_member's_sign": {"agree": 4, "disagree": 0}, "on_each_pair's_order": {"agree": 6, "disagree": 0}, "mean_difference": -0.375, "mean_absolute_difference_as_percent_of_the_mean_size": 2.5, "mean_absolute_difference_in_changes_between_members_as_percent_of_their_mean_size": 3.9}, "PBE0-D3(BJ) against ωB97M-V": {"on_each_member's_sign": {"agree": 4, "disagree": 0}, "on_each_pair's_order": {"agree": 6, "disagree": 0}, "mean_difference": 2.37, "mean_absolute_difference_as_percent_of_the_mean_size": 5.3, "mean_absolute_difference_in_changes_between_members_as_percent_of_their_mean_size": 2.9}, "r²SCAN-D4 against ωB97M-V": {"on_each_member's_sign": {"agree": 4, "disagree": 0}, "on_each_pair's_order": {"agree": 6, "disagree": 0}, "mean_difference": 0.525, "mean_absolute_difference_as_percent_of_the_mean_size": 2.5, "mean_absolute_difference_in_changes_between_members_as_percent_of_their_mean_size": 3.4}}}]}